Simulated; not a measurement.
{"series": "Adsorption of SiMe3(NMe2) on NHx-ended silicon nitride, beyond DFT", "what_changes": "its form and face", "about": "These values are gathered from the members' own records, and the series may have further members that aren't given here. A pair of members is compared in the methods that have both. The methods disagree on it if two put it in opposite orders, each by more than any stated margin, and it's otherwise too close to tell if one is within that margin. Signs are counted likewise. A percentage is null where the mean size is within the margin. Agreement between methods doesn't show that they're right.", "quantities": [{"quantity": "adsorption energy, in eV", "methods_and_checks": ["Plane-wave PAW DFT, with one adsorbate in a periodic slab's cell. A learned potential proposed the poses, r²SCAN+rVV10 relaxed the best, and the other functionals took its lowest structure, which they relaxed again on metals and left as it was elsewhere, so another form may be lower in them. Each value is for the lowest structure found in which the adsorbate stays whole, counted from the clean slab and the free adsorbate, and is negative for binding. A member that reacted in every start, or in effect in its lowest structure, is missing. Reactions weren't searched for and no barrier was calculated, so a member with no remark on a lower product may be only metastable too. Members can also differ in their cell, as each one's coverage shows, and unlike surfaces in their slab's thickness and in how fully they're ended. The methods beyond DFT are single points on r²SCAN+rVV10's structures. The RPA takes the whole slab and PBEsol's orbitals, and rSE adds renormalised single excitations. A CCSD(T)-corrected value is RPA+rSE's on the slab, or failing that r²SCAN+rVV10's, plus CCSD(T)'s difference from it on a capped cluster."], "members": [{"member": "β-Si₃N₄(0001) with 6.0 NH₂ and 6.0 NH per nm²", "note": "0.7 per nm²; hydrogen-bonded; in r²SCAN+rVV10 its class is unchecked against measurements; in CCSD(T) its class is unchecked against measurements", "CCSD(T)-corrected": -0.46, "RPA+rSE": -0.49, "RPA": -0.36, "r²SCAN+rVV10": -0.54, "rev-vdW-DF2": -0.5, "RPBE-D3": -0.57, "HSE06-D3": -0.62, "ωB97M-V": -0.57}, {"member": "amorphous Si₃N₄ with 4.3 NH₂ and 4.3 NH per nm²", "note": "0.9 per nm²; hydrogen-bonded; counted from a metastable form of the clean slab; in r²SCAN+rVV10 its class is unchecked against measurements; in CCSD(T) its class is unchecked against measurements; a value beyond DFT has a doubt", "CCSD(T)-corrected": -0.6, "RPA+rSE": -0.64, "RPA": -0.48, "r²SCAN+rVV10": -0.71, "rev-vdW-DF2": -0.64, "RPBE-D3": -0.74, "HSE06-D3": -0.76, "ωB97M-V": -0.78}], "agreement": {"margin": 0.05, "all methods": {"on_each_member's_sign": {"agree": 2, "disagree": 0}, "on_each_pair's_order": {"agree": 1, "disagree": 0}}, "RPA+rSE against CCSD(T)-corrected": {"on_each_member's_sign": {"agree": 2, "disagree": 0}, "on_each_pair's_order": {"agree": 1, "disagree": 0}, "mean_difference": -0.035, "mean_absolute_difference_as_percent_of_the_mean_size": 6.6, "mean_absolute_difference_in_changes_between_members_as_percent_of_their_mean_size": 7.1}, "RPA against CCSD(T)-corrected": {"on_each_member's_sign": {"agree": 2, "disagree": 0}, "on_each_pair's_order": {"agree": 1, "disagree": 0}, "mean_difference": 0.11, "mean_absolute_difference_as_percent_of_the_mean_size": 20.8, "mean_absolute_difference_in_changes_between_members_as_percent_of_their_mean_size": 14.3}, "r²SCAN+rVV10 against CCSD(T)-corrected": {"on_each_member's_sign": {"agree": 2, "disagree": 0}, "on_each_pair's_order": {"agree": 1, "disagree": 0}, "mean_difference": -0.095, "mean_absolute_difference_as_percent_of_the_mean_size": 17.9, "mean_absolute_difference_in_changes_between_members_as_percent_of_their_mean_size": 21.4}, "rev-vdW-DF2 against CCSD(T)-corrected": {"on_each_member's_sign": {"agree": 2, "disagree": 0}, "on_each_pair's_order": {"agree": 1, "disagree": 0}, "mean_difference": -0.04, "mean_absolute_difference_as_percent_of_the_mean_size": 7.5, "mean_absolute_difference_in_changes_between_members_as_percent_of_their_mean_size": 0.0}, "RPBE-D3 against CCSD(T)-corrected": {"on_each_member's_sign": {"agree": 2, "disagree": 0}, "on_each_pair's_order": {"agree": 1, "disagree": 0}, "mean_difference": -0.125, "mean_absolute_difference_as_percent_of_the_mean_size": 23.6, "mean_absolute_difference_in_changes_between_members_as_percent_of_their_mean_size": 21.4}, "HSE06-D3 against CCSD(T)-corrected": {"on_each_member's_sign": {"agree": 2, "disagree": 0}, "on_each_pair's_order": {"agree": 1, "disagree": 0}, "mean_difference": -0.16, "mean_absolute_difference_as_percent_of_the_mean_size": 30.2, "mean_absolute_difference_in_changes_between_members_as_percent_of_their_mean_size": 0.0}, "ωB97M-V against CCSD(T)-corrected": {"on_each_member's_sign": {"agree": 2, "disagree": 0}, "on_each_pair's_order": {"agree": 1, "disagree": 0}, "mean_difference": -0.145, "mean_absolute_difference_as_percent_of_the_mean_size": 27.4, "mean_absolute_difference_in_changes_between_members_as_percent_of_their_mean_size": 50.0}}}]}